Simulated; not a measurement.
{"series": "Adsorption of the fluorocarbons on bare amorphous InGaZnO₄", "what_changes": "the carbon frame", "about": "These values are gathered from the members' own records, and the series may have further members that aren't given here. A pair of members is compared in the methods that have both. The methods disagree on it if two put it in opposite orders, each by more than any stated margin, and it's otherwise too close to tell if one is within that margin. Signs are counted likewise. A percentage is null where the mean size is within the margin. Agreement between methods doesn't show that they're right.", "quantities": [{"quantity": "adsorption energy, in eV", "methods_and_checks": ["Plane-wave PAW DFT, with one adsorbate in a periodic slab's cell. A learned potential proposed the poses, r²SCAN+rVV10 relaxed the best, and the other functionals took its lowest structure, which they relaxed again on metals and left as it was elsewhere, so another form may be lower in them. Each value is for the lowest structure found in which the adsorbate stays whole, counted from the clean slab and the free adsorbate, and is negative for binding. A member that reacted in every start, or in effect in its lowest structure, is missing. Reactions weren't searched for and no barrier was calculated, so a member with no remark on a lower product may be only metastable too. Members can also differ in their cell, as each one's coverage shows, and unlike surfaces in their slab's thickness and in how fully they're ended."], "members": [{"member": "CF4", "note": "0.9 per nm²; no bond to the surface, reaching below the outermost atoms; its class is unchecked against measurements", "r²SCAN+rVV10": -0.48, "rev-vdW-DF2": -0.3, "RPBE-D3": -0.22, "HSE06-D3": -0.31, "ωB97M-V": -0.45}, {"member": "C4F6", "note": "0.9 per nm²; C bonded to the surface's O at 1.32 Å, with 1 Zn–O and 1 Ga–O bonds of the slab opened, reaching below the outermost atoms; its class is unchecked against measurements", "r²SCAN+rVV10": -3.27, "rev-vdW-DF2": -2.63, "RPBE-D3": -2.12, "HSE06-D3": -3.04, "ωB97M-V": -3.38}, {"member": "C4F8", "note": "0.9 per nm²; no bond to the surface, reaching below the outermost atoms; its class is unchecked against measurements", "r²SCAN+rVV10": -0.9, "rev-vdW-DF2": -0.55, "RPBE-D3": -0.36, "HSE06-D3": -0.6, "ωB97M-V": -0.87}], "agreement": {"margin": 0.05, "all methods": {"on_each_member's_sign": {"agree": 3, "disagree": 0}, "on_each_pair's_order": {"agree": 3, "disagree": 0}}, "rev-vdW-DF2 against r²SCAN+rVV10": {"on_each_member's_sign": {"agree": 3, "disagree": 0}, "on_each_pair's_order": {"agree": 3, "disagree": 0}, "mean_difference": 0.39, "mean_absolute_difference_as_percent_of_the_mean_size": 25.2, "mean_absolute_difference_in_changes_between_members_as_percent_of_their_mean_size": 16.5}, "RPBE-D3 against r²SCAN+rVV10": {"on_each_member's_sign": {"agree": 3, "disagree": 0}, "on_each_pair's_order": {"agree": 3, "disagree": 0}, "mean_difference": 0.65, "mean_absolute_difference_as_percent_of_the_mean_size": 41.9, "mean_absolute_difference_in_changes_between_members_as_percent_of_their_mean_size": 31.9}, "HSE06-D3 against r²SCAN+rVV10": {"on_each_member's_sign": {"agree": 3, "disagree": 0}, "on_each_pair's_order": {"agree": 3, "disagree": 0}, "mean_difference": 0.233, "mean_absolute_difference_as_percent_of_the_mean_size": 15.1, "mean_absolute_difference_in_changes_between_members_as_percent_of_their_mean_size": 4.7}, "ωB97M-V against r²SCAN+rVV10": {"on_each_member's_sign": {"agree": 3, "disagree": 0}, "on_each_pair's_order": {"agree": 3, "disagree": 0}, "mean_difference": -0.0167, "mean_absolute_difference_as_percent_of_the_mean_size": 3.7, "mean_absolute_difference_in_changes_between_members_as_percent_of_their_mean_size": 5.0}}}]}